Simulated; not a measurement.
{"subject": "Segregation of C to the Σ5 (001) twist boundary of Cu (fcc)", "series": ["Guests at the Σ5 (001) twist boundary of Cu (fcc), in which the guest changes", "C at the grain boundaries of Cu (fcc), in which the boundary changes", "C at the Σ5 (001) twist boundary of fcc metals, in which the host changes"], "method": "Plane-wave PAW r²SCAN, at a cutoff of 450 eV, with no spin–orbit coupling, zero-point energy or entropy. The periodic cell has 150 sites and one guest for every 0.64 nm² of the boundary, 8.0 Å from its images. Its size is fixed, and its second boundary, whose atoms are held, is 14.6 Å away. The learned potential PET-MAD proposed forms at the boundary from 88 starts. r²SCAN relaxed 7 of those forms, mostly the likeliest to be lowest. The perfect crystal, in a cell of 108 sites, was searched likewise. The starts had the guest both on sites and in holes, and an atom that it replaces goes to the perfect crystal. The boundary has more symmetry than the whole cell, so some of the forms that were relaxed may be near copies. Only the lowest of any that match is listed. A guest beside a vacancy wasn't tried, and a large one may lie lower there. Relaxations ran to 0.015 eV/Å, looser than the program's default, on 6 k-points with a Gaussian smearing of 0.25 eV. Each energy is a single point on 33 k-points, at a smearing of 0.15 eV, with a search for lower electronic states, extrapolated to no smearing. In those the program solves a few k-points and interpolates to the rest, which isn't its default, and the search's trials take a coarser mesh. The other cells' meshes are about as dense. The other methods are such single points on r²SCAN's lowest structures, scaled to their own volume of Cu: PBEsol (390 eV, lengths × 0.9964) and RPBE (390 eV, lengths × 1.0269). Neighbours are an element's atoms up to 1.25 times as far as its nearest. A segregation energy is a form's energy less that of the guest's lowest form in the perfect crystal, so a negative one means that the boundary binds it. Whether the guest would dissolve or precipitate isn't tested.", "known_errors": "In our tests on 14 cases in metals, twice the area moved the lowest segregation energy by 0.04 eV on average (6% of the mean size, and at most 0.20 eV), and the change in the work of separation by 0.05 eV on average (5% of the mean size, and at most 0.39 eV). Harder searches on other potentials found a form over 0.05 eV lower, in the bulk or at the boundary, in none of 40 random cases, and on the faces in 1 of 40.", "lab_check": "This sort missed its lab check, of segregation energies in metals. Differences between guests' enthalpies in one metal were off by 0.43 eV, or 139% of their measured size. The median of three of our higher-energy boundaries stood for a polycrystal. Ours is the lowest site's energy at 0 K, while a measurement is made hot, and averages over many sites.", "clean_boundary": {"method": "r²SCAN", "crystal": "fcc", "sigma": 5, "disorientation_deg": 36.87, "energy_J_m2": 0.824, "excess_volume_A": 0.3, "work_of_separation_J_m2": 2.66, "roomiest_hole_radius_A": 1.87, "roomiest_hole_radius_in_the_bulk_A": 1.79, "repeat_in_coincidence_cells": 1, "found_by": "A search of 11,328 trials on interatomic potentials, ranked by the learned PET-MAD, varied the grains' slide, the boundary's number of atoms and its repeat, at the crystal's composition. r²SCAN relaxed the lowest candidates, and this is the lowest of those that ended soundly, or the simplest that ties with it. Another form lies within 3% of its energy."}, "in_the_perfect_crystal": [{"form": "interstitial", "r²SCAN": {"nearest_site_of_the_clean_cell_A": 1.79, "guest_to_neighbours_A": {"Cu": [1.9, 1.9, 1.91, 1.91, 1.91, 1.91]}, "guest_Voronoi_volume_A3": 6.9, "largest_move_of_the_host_A": 0.12, "guest_Bader_charge_e": -1.01}}, {"form": "off its site, with one Cu site left empty 1.6 Å away", "r²SCAN": {"site_without_the_guest": {"neighbours": "12 Cu at a mean 2.53 Å", "Voronoi_volume_A3": 11.4}, "guest_off_that_site_A": 1.55, "guest_to_neighbours_A": {"Cu": [1.89, 1.89, 1.89, 1.89, 2.04]}, "guest_Voronoi_volume_A3": 9.7, "largest_move_of_the_host_A": 0.09, "guest_Bader_charge_e": -0.89, "above_the_lowest_eV": 1.0}}], "at_the_boundary": [{"form": "interstitial, on the plane", "r²SCAN": {"nearest_site_of_the_clean_cell_A": 1.76, "guest_to_neighbours_A": {"Cu": [1.98, 1.98, 2.04, 2.05, 2.16, 2.18, 2.24, 2.26]}, "guest_Voronoi_volume_A3": 7.8, "largest_move_of_the_host_A": 0.26, "guest_Bader_charge_e": -1.04, "segregation_energy_eV": -0.87}}, {"form": "interstitial, 2.1 Å from the plane", "r²SCAN": {"nearest_site_of_the_clean_cell_A": 1.07, "guest_to_neighbours_A": {"Cu": [1.96, 1.97, 1.97, 1.98, 2.03, 2.06, 2.44]}, "guest_Voronoi_volume_A3": 8.0, "largest_move_of_the_host_A": 1.22, "guest_Bader_charge_e": -0.99, "segregation_energy_eV": -0.68}}], "lowest_form": {"segregation_energy_eV": {"r²SCAN": -0.87, "PBEsol": -0.91, "RPBE": -0.6}, "agreement": "The methods agree on the sign. In r²SCAN, PBEsol and RPBE the boundary binds the guest. They span 0.31 eV, or 34% of the largest."}, "cohesion": {"method": "The cell is parted at the weakest cut that was found for the clean boundary (others may be as weak) by 13 Å of vacuum, with a dipole correction, and relaxed. The change in the work of separation is the guest's energy on the faces less that in its lowest form at the boundary (Rice and Wang's measure), so a positive one strengthens it and a negative one embrittles it. This is ideal brittle parting, with no plasticity, and it matters only as far as the guest gathers there. r²SCAN relaxed 1 of the potential's forms on the faces.", "lab_check": "This sort passed its lab check, of the sign of a guest's effect on cohesion in metals. Most of those measurements are loose, and the size of the change is unchecked.", "with_the_guest_in_its_lowest_form_on_or_just_under_either_face": {"form": "added, 0.4 Å beyond the outermost plane of a face", "r²SCAN": {"guest_to_neighbours_A": {"Cu": [1.89, 1.89, 1.89, 1.89, 2.11]}, "largest_move_of_the_host_A": 0.14, "guest_Bader_charge_e": -0.94, "change_in_work_function_eV": 0.22, "segregation_energy_eV": -1.16}, "change_in_work_of_separation_eV_per_guest": {"r²SCAN": -0.3, "PBEsol": -0.23, "RPBE": -0.33}, "at_this_coverage": {"r²SCAN": {"J_m2": -0.08, "percent_of_the_clean_work": -2.8}}, "agreement": "The methods agree on the sign. In r²SCAN, PBEsol and RPBE it lowers the work of separation of the boundary. They span 0.10 eV, or 30% of the largest."}, "with_the_guest_left_where_that_cut_finds_it": "the same form"}, "structure": {"about": "The lowest form at the boundary, relaxed in r²SCAN, in Å, from the guest outwards. The boundary is normal to z.", "cell": [[5.654, 5.654, 0.0], [-5.654, 5.654, 0.0], [-2.822, -0.526, 27.417]], "atoms": "C 0.00 0.00 0.00; Cu -0.43 -1.54 -1.18; Cu 1.55 0.45 1.16; Cu -0.75 1.57 1.08; Cu -1.56 0.76 -1.09; Cu 0.46 -1.85 1.03; Cu 1.86 -0.45 -1.04; Cu -1.90 -0.78 0.89; Cu 0.80 1.92 -0.90; Cu -0.21 -0.20 2.86; Cu 0.22 0.22 -2.88; Cu 0.93 2.09 2.89; Cu -2.08 -0.92 -2.91; Cu 2.10 -1.33 2.84; Cu 1.34 -2.08 -2.86; Cu -2.45 0.91 2.84; Cu -2.60 -2.63 -1.14; Cu -0.90 2.46 -2.85; Cu 2.64 2.61 1.12; Cu -3.76 -0.47 -1.05; Cu 0.48 3.77 1.04; Cu 0.84 -3.76 -0.89; Cu -1.32 -2.43 2.83; Cu 3.77 -0.82 0.88; Cu 2.45 1.33 -2.84; Cu -3.05 2.57 1.11; Cu 3.10 -2.59 -1.12; Cu -0.75 -4.08 1.05; Cu 4.10 0.76 -1.06; Cu -4.19 0.41 1.09; Cu -0.40 4.20 -1.11; Cu -0.90 -3.22 -2.86; Cu 3.24 0.92 2.84; Cu -1.32 3.21 2.81; Cu -3.20 1.33 -2.82; Cu 0.91 -3.57 2.86; Cu 3.59 -0.90 -2.88; Cu -3.56 -1.30 2.83; Cu 1.32 3.57 -2.84; Cu 1.50 0.36 4.62; Cu -0.34 -1.49 -4.64; Cu -0.78 1.50 4.63; Cu -1.48 0.79 -4.65; Cu 0.36 -1.90 4.63; Cu 1.92 -0.35 -4.65; Cu -1.90 -0.77 4.64; Cu 0.79 1.91 -4.66; Cu 0.36 3.77 4.63; Cu -3.75 -0.35 -4.65; Cu 3.76 -0.78 4.63; Cu 0.80 -3.75 -4.65; Cu -3.03 2.62 4.62; Cu 0.23 -5.43 -2.82; Cu -0.22 5.44 2.81; Cu 3.05 -2.61 -4.64; Cu -4.17 0.36 4.62; Cu -0.34 4.18 -4.64; Cu -0.77 -4.17 4.63; Cu -3.02 -3.03 4.62; Cu 4.19 0.78 -4.65; Cu 3.05 3.03 -4.65; Cu -0.22 -0.22 6.41; Cu 0.23 0.23 -6.43; Cu 0.91 2.04 6.40; Cu -2.02 -0.90 -6.42; Cu 2.05 -1.35 6.41; Cu 1.37 -2.03 -6.43; Cu -2.48 0.91 6.41; Cu -0.89 2.49 -6.43; Cu -1.35 -2.48 6.42; Cu 2.50 1.36 -6.44; Cu 3.17 0.91 6.41; Cu -0.89 -3.16 -6.43; Cu -1.35 3.17 6.42; Cu -3.15 1.36 -6.43; Cu 0.91 -3.61 6.40; Cu 3.63 -0.90 -6.43; Cu -3.61 -1.35 6.41; Cu 1.37 3.62 -6.43; Cu 1.46 0.33 8.18; Cu -0.31 -1.45 -8.22; Cu -0.80 1.46 8.19; Cu -1.44 0.81 -8.23; Cu 0.34 -1.93 8.19; Cu 1.95 -0.32 -8.22; Cu -1.93 -0.79 8.19; Cu 0.82 1.94 -8.22; Cu -5.87 -0.22 6.41; Cu 5.89 0.23 -6.44; Cu 0.34 3.73 8.19; Cu -3.70 -0.32 -8.22; Cu 3.73 -0.79 8.19; Cu 0.82 -3.71 -8.22; Cu -3.07 2.60 8.19; Cu 3.08 -2.59 -8.22; Cu -4.19 0.33 8.18; Cu -0.31 4.20 -8.22; Cu -0.79 -4.20 8.19; Cu -3.07 -3.06 8.19; Cu 4.21 0.81 -8.23; Cu 3.08 3.07 -8.22; Cu -0.22 -0.23 9.99; Cu 0.28 0.26 -10.01; Cu 0.89 1.99 9.99; Cu -1.99 -0.88 -10.01; Cu 2.01 -1.35 9.99; Cu 1.40 -2.00 -10.00; Cu -1.37 -2.51 9.93; Cu -2.53 0.88 9.99; Cu -0.86 2.53 -10.01; Cu 2.52 1.39 -10.01; Cu 3.12 0.88 9.98; Cu -1.37 3.15 9.93; Cu -0.86 -3.13 -10.01; Cu -3.13 1.39 -10.01; Cu 0.89 -3.66 9.99; Cu 3.66 -0.88 -10.01; Cu -3.65 -1.35 9.99; Cu 1.40 3.65 -10.00; Cu -5.87 -0.24 9.99; Cu 5.93 0.26 -10.01; Cu -0.90 1.46 11.72; Cu -1.41 0.83 -11.75; Cu -0.25 -1.43 -11.81; Cu -1.89 -0.85 11.72; Cu 0.28 -2.02 11.72; Cu 1.97 -0.32 -11.81; Cu 0.86 1.99 -11.81; Cu 1.44 0.31 11.94; Cu 0.28 3.63 11.72; Cu 3.76 -0.85 11.72; Cu -3.68 -0.32 -11.81; Cu 0.86 -3.66 -11.80; Cu -3.06 2.64 11.72; Cu 3.09 -2.55 -11.81; Cu -3.06 -3.02 11.72; Cu -0.90 -4.20 11.72; Cu 4.25 0.83 -11.74; Cu -0.25 4.22 -11.81; Cu 3.09 3.11 -11.81; Cu -4.22 0.31 11.94; Cu 0.28 0.36 -13.55; Cu -1.89 -0.82 -13.54; Cu -0.90 2.53 -13.54; Cu 2.59 1.35 -13.54; Cu -3.06 1.35 -13.54; Cu -1.39 -2.51 13.65; Cu -1.39 3.15 13.65; Cu 3.76 -0.82 -13.54; Cu 4.76 2.53 -13.54; Cu 5.94 0.35 -13.55"}, "run_times": ["relaxations with the learned potential PET-MAD, which propose the guest's sites, 4 runs (108 to 150 atoms): 87 to 506 s each on 16 vCPUs (AMD EPYC, Intel Xeon).", "r²SCAN relaxation, 3 runs (108 to 109 atoms): 95 to 179 s each on 8 vCPUs (AMD EPYC).", "r²SCAN single point, with a search for lower electronic states, in the DFT code, 10 runs (108 to 151 atoms): 354 to 4,026 s each on 16 vCPUs (AMD EPYC, Intel Xeon).", "r²SCAN single point, with a search for lower electronic states, in the DFT code (109 atoms): 40 s on one H100.", "r²SCAN single point, with a search for lower electronic states, in the DFT code (108 atoms): 35 s on one H200.", "PBEsol stresses of the perfect crystal, for its lattice, in the DFT code (1 atoms): 4 s on 16 vCPUs (AMD EPYC).", "PBEsol single point, with a search for lower electronic states, in the DFT code, 2 runs (108 to 109 atoms): 428 to 594 s each on 8 vCPUs (AMD EPYC).", "RPBE stresses of the perfect crystal, for its lattice, in the DFT code (1 atoms): 5 s on 16 vCPUs (AMD EPYC).", "RPBE single point, with a search for lower electronic states, in the DFT code, 2 runs (108 to 109 atoms): 426 to 596 s each on 8 vCPUs (AMD EPYC).", "r²SCAN relaxation (150 atoms): 11 s on one H200.", "r²SCAN relaxation, 14 runs (150 to 151 atoms): 140 to 523 s each on 16 vCPUs (AMD EPYC, AMD EPYC 9755, Intel Xeon).", "PBEsol single point, with a search for lower electronic states, in the DFT code, 4 runs (150 to 151 atoms): 577 to 3,023 s each on 16 vCPUs (AMD EPYC, Intel Xeon).", "RPBE single point, with a search for lower electronic states, in the DFT code, 4 runs (150 to 151 atoms): 496 to 1,737 s each on 16 vCPUs (AMD EPYC, Intel Xeon)."]}